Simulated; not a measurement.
{"formula": "Ti2Pd2In", "space_group": "P4_2/mnm", "property": "Bader charges", "method": {"name": "r²SCAN, with Bader's analysis of the density", "program": "our DFT code", "known_error": "In our tests on over 100 crystals, our DFT code's and VASP's mean charges of an element differed by 0.01 e in the median, and by about 0.3 e at most, in perchlorates, where our DFT code's match a calculation with all the electrons."}, "notes": ["A Bader charge is not an oxidation state: in a salt it's usually smaller, and in an alloy it also counts how the atoms share the space.", "Our own script averages the atoms' charges, and gives any maximum of the density on a bond between two like atoms of a non-metal or metalloid to those atoms.", "Electrons between the atoms, as in an electride, count as an atom's unless the density has a maximum there."], "caution": "The crystal's structure or ground state is in some doubt; see the notes after the results.", "structure": {"cell": {"a": 7.245, "c": 6.453}, "sites": [["Ti", "4f", 0.1496, 0.1496, 0], ["Ti", "4g", 0.3162, 0.6838, 0], ["Pd", "8j", 0.3688, 0.3688, 0.2191], ["In", "4d", 0, 0.5, 0.25]], "relaxed_in": "r²SCAN", "starting_structure": "a guess, made by putting other elements into another crystal's structure, and relaxing or resizing it with learned potentials"}, "values": {"mean_charges_e": {"Ti": 1.45, "Pd": -1.39, "In": -0.12}, "mean_basin_volumes_Å3": {"Ti": 10.7, "Pd": 21.0, "In": 21.3}}, "ground_state": {"method": "r²SCAN", "program": "our DFT code", "energy_above_hull_meV_per_atom": 0, "magnetic_order": "none"}, "notes_on_the_results": {"notes": ["The remaining notes are on the crystal's structure and ground state.", "Learned potentials relaxed some other structures of this formula and put them higher, and DFT didn't calculate them, so one may still be lower."]}, "run_times": {"this_property": ["Our DFT code, r²SCAN single point with Bader charges (20 atoms, 250 k-points): 16 s on 16 vCPUs (AMD EPYC)."]}}